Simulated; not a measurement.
{"formula": "Nb12Rh3Ir", "space_group": "Pmmm", "property": "orbital make-up of the electronic states", "method": {"name": "r²SCAN, with Löwdin's projections of the states", "program": "our DFT code", "known_error": "In our tests on 61 crystals, our DFT code and VASP agreed within 0.05 eV on a centre and 1 point on a share nine times in ten, but another choice of orbitals often changes a share by 10 to 60% of itself, and typically moves a centre by 0.1 eV, or by 0.3 for an early metal's d and 0.7 for a metal's p."}, "notes": ["Our DFT code projects the states on free atoms' orbitals, made orthogonal by Löwdin's method, and our own script averages over energy, so counts and shares are approximate.", "A shell's centre is the mean energy of the middle 80% of its filled states, over all its element's atoms, and its marks are the means around their 10% and 90% points. Its count includes its share of the bonds, so a formally empty shell has one too.", "Energies are from the Fermi level, and states are counted down to −12 eV, or −17 for Nb 4d. A shell may have gaps between its marks, so its centre is a mean and needn't be a level. Weight in a distant band can pull a mark far out, and the centre too.", "Densities of states are of both spins, and are converged to about 5%, except beside narrow peaks and in dips. Those at the Fermi level are averaged over about 0.1 eV, so beside a steep edge they take in its tail.", "The rest of the states lies in shells that aren't named, such as most elements' outer s, or in no orbital, as between the atoms. Most metals' empty p shells aren't projected on, so their neighbours' counts and shares take in part of that weight.", "These states are calculated without spin–orbit coupling, which would split Ir 5d."], "values": {"filled_shells": {"Nb 4d": {"electrons_per_atom": 4.2, "centre_eV": -2.33, "lower_mark_eV": -4.4, "upper_mark_eV": -0.7}, "Rh 4d": {"electrons_per_atom": 8.1, "centre_eV": -3.26, "lower_mark_eV": -4.4, "upper_mark_eV": -1.4}, "Ir 5d": {"electrons_per_atom": 7.8, "centre_eV": -3.6, "lower_mark_eV": -4.7, "upper_mark_eV": -1.6}}, "states_at_the_fermi_level_per_eV_per_atom": 0.55, "mean_states_per_eV_per_atom_in_ranges_from_the_fermi_level": {"−1.5 to 0 eV": 0.95, "−0.3 to 0 eV": 0.54, "0 to 0.3 eV": 0.82, "0 to 1.5 eV": 0.95}, "shares_at_the_fermi_level_percent": {"Nb 4d": 75, "Rh 4d": 14, "Ir 5d": 3, "the rest": 8}, "states_at_the_fermi_level_per_eV_per_atom_of_its_element": {"Nb 4d": 0.55, "Rh 4d": 0.41, "Ir 5d": 0.27}}, "structure": {"cell": {"a": 5.149, "b": 5.15, "c": 10.296}, "sites": [["Nb", "2i", 0.2499, 0, 0], ["Nb", "2j", 0.2506, 0, 0.5], ["Nb", "2r", 0, 0.5, 0.1249], ["Nb", "2r", 0, 0.5, 0.375], ["Nb", "4v", 0.5, 0.2502, 0.2505], ["Rh", "1f", 0.5, 0.5, 0], ["Rh", "2q", 0, 0, 0.2497], ["Ir", "1h", 0.5, 0.5, 0.5]], "relaxed_in": "r²SCAN", "starting_structure": "a guess, made by putting other elements into another crystal's structure, and relaxing or resizing it with learned potentials"}, "ground_state": {"method": "r²SCAN", "program": "our DFT code", "energy_above_hull_meV_per_atom": 0, "magnetic_order": "none"}, "notes_on_the_results": {"notes": ["Within 1.5 eV of the Fermi level the density of states, per eV and atom and averaged over about 0.1 eV, is highest (1.50) at +0.40 eV. It stays above half of that from +0.12 to +1.18 eV. Within 1.5 eV of the Fermi level it is lowest (0.46) at the upper end of that range."]}, "run_times": {"this_property": ["Our DFT code, r²SCAN single point with density of states (16 atoms, 196 k-points, 1,183-point k-mesh for the density of states): 47 s on 16 vCPUs (AMD EPYC)."]}}